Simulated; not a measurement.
{"material": "P6₃/mmc Sc₂O₂S(0001) on R-3 CrGeTe₃(0001)", "family": "junctions of semiconductors and insulators", "design": {"substrate": "CrGeTe3", "film": "Sc2O2S", "fit": 1}, "method": "One abrupt interface between two stoichiometric slabs in vacuum, at 0 K, with the film strained to the substrate. Indices are on the axes of each space group's standard setting. Each crystal was relaxed beforehand in r²SCAN+rVV10 in VASP. The learned potential PET-MAD ranked its faces and endings, and with D3 chose the arrangement, and but for magnetic metals and some other magnets set the film's thinning and inner displacements and each slab's far face, which DFT holds as they are. r²SCAN+rVV10 in our DFT code (PAW, 480 eV, dipole correction) relaxed up to 6 Å on each side of the interface, and the same atoms of each slab alone, for up to three pairs of endings. The values are those of the pair with the highest work of separation less the cost of its two cuts, which is the potential's less what the bare slabs gain in DFT. Band edges are those of the unstrained bulk crystals in HSE06, plus any spin–orbit shift, lined up by the atoms' potentials in each slab's middle, and followed to the interface along any field there. The spin–orbit shifts of CrGeTe₃ are HSE06's own, on that build. They're how far the whole zone's edges move, against the mean potential, when the coupling is turned on.", "check_against_measurements": {"summary": "The valence offsets were compared with published measurements on 103 pairs, whatever face was measured, and the conduction offsets on 40, many of them derived from measured gaps. They were 0.91 and 0.93 eV off (root mean square). Half of the valence offsets were within 0.38 eV, but 19 missed by over 1 eV, and the worst by 3.9 eV. Sorted afterwards, those with a face that is said to be made neutral by a partly filled plane, or with a warning of a field, did no better than predicting no change, and those with a gap of over 6 eV were about 1.2 eV off. The work and the dipole are unchecked. About a fifth of the library was added after this comparison: most of its magnets, ordered alloys and semimetals, every crystal of over 24 atoms, and those with Pr, Nd or a noble gas.", "properties": {"valence offset": {"bar": "missed, with a mean error in a change of 0.92 eV, against a bar of 0.35 and 1.76 for predicting no change", "least_change_taken_as_resolved": "0.95 eV"}, "conduction offset": {"bar": "missed, with a mean error in a change of 0.70 eV, against a bar of 0.35 and 1.42 for predicting no change", "least_change_taken_as_resolved": "0.95 eV"}}}, "known_limit": "Our DFT code often warns that a k-mesh, which is shifted off Γ, lacks the crystal's symmetry. For 107 bulk crystals with that warning, the HSE06 gaps were within 0.1 eV of VASP's. Its effect on the slabs is untested.", "warnings": ["HSE06 can miss a magnet's gap by over 1 eV. It makes those of iron(III)'s and chromium(III)'s oxides too wide, and those of manganese(II)'s compounds too narrow.", "Nothing tests how far the two crystals would react in time, or whether this interface could be grown. Other faces, endings or oxygen contents can give very different values."], "caution": "Some of these results are doubtful; see the notes after them.", "substrate": {"formula": "CrGeTe3", "space_group": "R-3", "lattice_lengths_A": [6.875, 6.875, 20.793], "face": "(0001)", "cells_in_the_ending": 1, "outer_planes_before_relaxing": "Te₃, Ge at 0.5 Å, Cr₂ at 1.7 Å, Ge at 2.9 Å", "on_the_relaxed_bare_face": "each element's outermost atom lies at a depth of 0.0 Å for Te, 0.5 Å for Ge and 1.7 Å for Cr", "hse06_gap_eV": 0.55, "r2scan_rvv10_gap_without_spin_orbit_coupling_eV": 0.65, "spin_orbit_coupling_included": true, "bare_ionisation_energy_eV": 5.11, "bare_electron_affinity_eV": 4.56}, "film": {"formula": "Sc2O2S", "space_group": "P6_3/mmc", "lattice_lengths_A": [3.527, 3.527, 12.538], "face": "(0001)", "cells_in_the_ending": 1, "outer_planes_before_relaxing": "O, Sc at 0.5 Å, S at 2.3 Å", "on_the_relaxed_bare_face": "each element's outermost atom lies at a depth of 0.0 Å for O, 0.6 Å for Sc and 2.4 Å for S", "note": "The lattice lengths are the unstrained crystal's, and the bare levels the strained film's.", "hse06_gap_eV": 3.24, "r2scan_rvv10_gap_without_spin_orbit_coupling_eV": 2.39, "spin_orbit_coupling_included": false, "bare_ionisation_energy_eV": 6.02, "bare_electron_affinity_eV": 2.78}, "fit": "4 cells of Sc₂O₂S(0001) on 1 of CrGeTe₃(0001), with [2-1-10] along [2-1-10], in 40.9 Å² and 100 atoms; the film is strained by −2.5% and −2.5% in the plane and +2.1% along its normal", "values": {"valence_offset_eV": -0.76, "conduction_offset_eV": 1.92, "work_of_separation_J_per_m2": 0.3, "shortest_distance_across_A": 3.38, "interface_dipole_eV": 0.14, "alignment": "straddling (type I), with the lower conduction edge in CrGeTe₃ and the higher valence edge in CrGeTe₃"}, "standard_errors": {}, "definitions": {"valence_offset_eV": "The film's valence edge less the substrate's.", "conduction_offset_eV": "The film's conduction edge less the substrate's.", "work_of_separation_J_per_m2": "The energy to part the interface into two relaxed slabs, with the film still strained.", "shortest_distance_across_A": "The shortest distance between an atom of the substrate and one of the film.", "interface_dipole_eV": "How far joining raises the film's levels against the substrate's, from where a common vacuum level puts them."}, "search": ["the learned potential PET-MAD, with D3's dispersion, relaxed 32 placings, and has a work of separation of 0.35 J/m² for this one", "CrGeTe₃ ends, before relaxing and in one cell of its face, in Te₃, Ge at 0.5 Å, Cr₂ at 1.7 Å, Ge at 2.9 Å", "Sc₂O₂S ends, before relaxing and in one cell of its face, in O, Sc at 0.5 Å, S at 2.3 Å", "the potential has no spin, and was given Al in place of Cr", "in the search, magnetic CrGeTe₃ kept its bulk's structure throughout"], "other_endings": [], "bonding": "shortest distance across 3.38 Å (O–Te, the film's atom first); contacts within 1.17 times their covalent radii and 0.7 Å of both atoms' shortest: none", "magnetism": ["bulk CrGeTe₃ is ferromagnetic, with 3.3 µB on Cr and 3.0 µB for each formula unit, which came lowest from 8 collinear starts in VASP's r²SCAN before it was relaxed, though another nearly ties with it; longer and non-collinear orders weren't tried, and the real crystal's may differ", "in our DFT code's spheres, which differ from VASP's, its magnetic atoms nearest the interface have 3.2 µB on Cr, against 3.2 µB on Cr at the bare face; inside the slab they have 3.2 µB on Cr", "CrGeTe₃'s spin–orbit shifts are for one arbitrary direction of its spins", "with spins started as in the bulk, the joined cell has 24.0 µB, and its parts 24.0"], "moments_of_the_structures_atoms_bohr_magnetons": [-0.09, -0.09, -0.09, 0.03, 3.2, 3.19, 0.03, -0.09, -0.09, -0.09, -0.09, -0.09, -0.09, 0.03, 3.2, 3.2, 0.03, -0.09, -0.09, -0.09, -0.09, -0.09, -0.09, 0.03, 3.2, 3.2, 0.03, -0.09, -0.09, -0.09, -0.09, -0.09, -0.09, 0.03, 3.18, 3.19, 0.03, -0.09, -0.09, -0.09, -0.0, 0.0, -0.0, 0.0, -0.0, -0.0, 0.0, -0.0, 0.0, -0.0, -0.0, -0.0, -0.0, -0.0, -0.0, -0.0, 0.0, -0.0, -0.0, -0.0, -0.0, -0.0, -0.0, -0.0, -0.0, -0.0, -0.0, -0.0, -0.0, -0.0, -0.0, -0.0, -0.0, -0.0, -0.0, -0.0, 0.0, -0.0, 0.0, -0.0, -0.0, -0.0, -0.0, 0.0, -0.0, -0.0, -0.0, -0.0, 0.0, -0.0, -0.0, 0.0, -0.0, -0.0, -0.0, -0.0, -0.0, -0.0, -0.0, -0.0], "structure": {"cell_A": [[6.875, 0.0, 0.0], [3.438, 5.954, 0.0], [0.0, 0.0, 60.48]], "symbols": "Te Te Te Ge Cr Cr Ge Te Te Te Te Te Te Ge Cr Cr Ge Te Te Te Te Te Te Ge Cr Cr Ge Te Te Te Te Te Te Ge Cr Cr Ge Te Te Te O Sc S Sc O O Sc S Sc O O Sc S Sc O O Sc S Sc O O Sc S Sc O O Sc S Sc O O Sc S Sc O O Sc S Sc O O Sc S Sc O O Sc S Sc O O Sc S Sc O O Sc S Sc O", "substrate_atoms": 40, "positions_from_the_learned_potential_A": [[2.15, 0.2, 7.78], [5.62, 1.76, 7.78], [2.54, 3.99, 7.78], [6.88, 3.97, 8.32], [3.44, 1.98, 9.49], [6.88, 0.0, 9.53], [6.88, 3.97, 10.7], [1.29, 1.78, 11.24], [4.69, 0.22, 11.24], [4.34, 3.95, 11.24], [9.03, 4.17, 14.71], [5.62, 5.73, 14.71], [5.97, 2.0, 14.71], [3.44, 1.98, 15.25], [3.44, 5.95, 16.42], [6.88, 3.97, 16.46], [3.44, 1.98, 17.63], [8.16, 5.75, 18.17], [4.69, 4.19, 18.17], [7.78, 1.96, 18.17], [5.59, 2.19, 21.64], [2.19, 3.75, 21.64], [2.54, 0.02, 21.64], [3.44, 5.95, 22.18], [6.88, 3.97, 23.35], [3.44, 1.98, 23.39], [3.44, 5.95, 24.56], [4.72, 3.77, 25.1], [8.13, 2.21, 25.1], [7.78, 5.93, 25.1], [2.15, 0.2, 28.58], [5.62, 1.76, 28.58], [2.54, 3.99, 28.58], [6.88, 3.97, 29.11], [3.44, 1.98, 30.28], [6.88, 0.0, 30.32], [6.88, 3.97, 31.49], [1.29, 1.78, 32.03], [4.69, 0.22, 32.03], [4.34, 3.95, 32.03], [6.91, 1.83, 52.7], [5.19, 0.84, 52.08], [5.19, 2.82, 50.28], [5.2, 0.84, 48.48], [6.91, 1.83, 47.93], [5.2, 0.84, 46.28], [6.92, 1.83, 45.73], [5.2, 2.82, 43.91], [6.92, 1.83, 42.1], [5.2, 0.84, 41.55], [6.91, 1.83, 39.89], [5.2, 0.84, 39.35], [5.19, 2.82, 37.54], [5.19, 0.83, 35.73], [6.89, 1.84, 35.15], [3.48, 1.83, 52.7], [1.76, 0.84, 52.08], [1.76, 2.82, 50.28], [1.76, 0.84, 48.48], [3.48, 1.83, 47.93], [1.76, 0.84, 46.28], [3.48, 1.83, 45.73], [1.76, 2.82, 43.91], [3.48, 1.83, 42.1], [1.76, 0.84, 41.55], [3.48, 1.83, 39.89], [1.76, 0.84, 39.35], [1.76, 2.82, 37.54], [1.75, 0.85, 35.74], [3.47, 1.83, 35.13], [8.63, 4.81, 52.7], [6.91, 3.81, 52.08], [6.91, 5.8, 50.28], [6.91, 3.81, 48.48], [8.63, 4.81, 47.93], [6.92, 3.81, 46.28], [8.63, 4.81, 45.73], [6.92, 5.8, 43.91], [8.63, 4.81, 42.1], [6.92, 3.81, 41.55], [8.64, 4.81, 39.89], [6.92, 3.82, 39.36], [6.92, 5.8, 37.54], [6.91, 3.81, 35.79], [8.63, 4.78, 35.14], [5.2, 4.81, 52.7], [3.48, 3.81, 52.08], [3.48, 5.8, 50.28], [3.48, 3.81, 48.48], [5.19, 4.81, 47.93], [3.48, 3.81, 46.28], [5.2, 4.81, 45.73], [3.48, 5.8, 43.91], [5.2, 4.81, 42.1], [3.48, 3.81, 41.55], [5.2, 4.81, 39.89], [3.48, 3.82, 39.35], [3.48, 5.8, 37.53], [3.48, 3.81, 35.73], [5.22, 4.82, 35.15]], "relaxed_positions_A": [[2.15, 0.2, 7.78], [5.62, 1.76, 7.78], [2.54, 3.99, 7.78], [6.88, 3.97, 8.32], [3.44, 1.98, 9.49], [6.88, 0.0, 9.53], [6.88, 3.97, 10.7], [1.29, 1.78, 11.24], [4.69, 0.22, 11.24], [4.34, 3.95, 11.24], [9.03, 4.17, 14.71], [5.62, 5.73, 14.71], [5.97, 2.0, 14.71], [3.44, 1.98, 15.25], [3.44, 5.95, 16.42], [6.88, 3.97, 16.46], [3.44, 1.98, 17.63], [8.16, 5.75, 18.17], [4.69, 4.19, 18.17], [7.78, 1.96, 18.17], [5.59, 2.19, 21.64], [2.19, 3.75, 21.64], [2.54, 0.02, 21.64], [3.44, 5.95, 22.18], [6.88, 3.97, 23.35], [3.44, 1.98, 23.39], [3.44, 5.95, 24.56], [4.72, 3.77, 25.1], [8.13, 2.21, 25.1], [7.78, 5.93, 25.1], [2.16, 0.19, 28.57], [5.63, 1.77, 28.57], [2.53, 3.99, 28.57], [6.88, 3.97, 29.13], [3.44, 1.98, 30.27], [6.87, -0.0, 30.31], [6.88, 3.97, 31.51], [1.3, 1.77, 32.01], [4.69, 0.23, 32.02], [4.32, 3.94, 32.02], [6.91, 1.83, 52.7], [5.19, 0.84, 52.09], [5.19, 2.82, 50.29], [5.19, 0.84, 48.48], [6.91, 1.83, 47.94], [5.2, 0.84, 46.29], [6.91, 1.83, 45.73], [5.2, 2.82, 43.92], [6.91, 1.83, 42.1], [5.2, 0.84, 41.55], [6.91, 1.83, 39.9], [5.2, 0.84, 39.35], [5.19, 2.82, 37.54], [5.19, 0.83, 35.72], [6.89, 1.84, 35.15], [3.48, 1.83, 52.7], [1.76, 0.84, 52.09], [1.76, 2.82, 50.29], [1.76, 0.84, 48.48], [3.48, 1.83, 47.94], [1.76, 0.84, 46.29], [3.48, 1.83, 45.73], [1.76, 2.82, 43.92], [3.48, 1.83, 42.1], [1.76, 0.84, 41.55], [3.48, 1.83, 39.9], [1.76, 0.84, 39.35], [1.76, 2.82, 37.54], [1.75, 0.85, 35.73], [3.47, 1.83, 35.14], [8.63, 4.81, 52.7], [6.91, 3.81, 52.09], [6.91, 5.8, 50.29], [6.91, 3.81, 48.48], [8.63, 4.81, 47.94], [6.91, 3.81, 46.29], [8.63, 4.81, 45.73], [6.92, 5.8, 43.92], [8.63, 4.81, 42.1], [6.91, 3.81, 41.55], [8.63, 4.81, 39.9], [6.91, 3.81, 39.35], [6.92, 5.8, 37.54], [6.91, 3.81, 35.78], [8.63, 4.78, 35.14], [5.19, 4.81, 52.7], [3.47, 3.81, 52.09], [3.47, 5.8, 50.29], [3.48, 3.81, 48.48], [5.19, 4.81, 47.94], [3.48, 3.81, 46.29], [5.2, 4.81, 45.73], [3.48, 5.8, 43.92], [5.2, 4.81, 42.1], [3.48, 3.81, 41.55], [5.2, 4.81, 39.9], [3.48, 3.82, 39.35], [3.48, 5.8, 37.54], [3.48, 3.82, 35.72], [5.22, 4.82, 35.15]], "largest_force_eV_per_A": 0.069}, "notes_on_the_results": {"warnings": ["In the slab of Sc₂O₂S, the elements' potentials have shifted from the bulk's by amounts that differ by 0.32 eV, and their mean places its edges.", "The comparison with measurements had no search of the whole zone, and took every spin–orbit shift from r²SCAN, so it doesn't test how the edges of CrGeTe₃ are found here."]}, "run_times": ["structure search with the learned potential PET-MAD and D3 (100 atoms): 121 s on 16 vCPUs (Intel Xeon).", "r²SCAN+rVV10 potentials and edges of a bulk crystal in our DFT code, 2 runs (10 atoms): 7 to 16 s each on 16 vCPUs (AMD EPYC, Intel Xeon).", "HSE06 band edges of a bulk crystal in our DFT code, 2 runs (10 atoms): 10 to 57 s each on 16 vCPUs (AMD EPYC, Intel Xeon).", "r²SCAN+rVV10 relaxation of a slab in our DFT code, 3 runs (40 to 100 atoms): 45 to 542 s each on 16 vCPUs (AMD EPYC).", "r²SCAN+rVV10 single point of a slab in our DFT code, 3 runs (40 to 100 atoms): 25 to 650 s each on 16 vCPUs (AMD EPYC, Intel Xeon).", "HSE06 band edges of CrGeTe₃, at listed points and over the zone, in our DFT code (10 atoms): 70 s on 16 vCPUs (AMD EPYC).", "HSE06 band edges of CrGeTe₃ over the zone, without and with spin–orbit coupling, each started from r²SCAN, in our DFT code (10 atoms): 4,321 s on 16 vCPUs (Intel Xeon).", "HSE06 band edges of Sc₂O₂S, at listed points and over the zone, in our DFT code (10 atoms): 13 s on 16 vCPUs (AMD EPYC)."]}